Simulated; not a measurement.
{"material": "amorphous As₁₄Si₇S₇₉", "family": "chalcogenide glasses", "design": {"Ge": 0, "As": 14, "Sb": 0, "Si": 7, "Ga": 0, "chalcogens": {"S": 100}}, "nominal_atomic_percent": {"As": 14, "Si": 7, "S": 79.0}, "method": "One small cell of this glass, which a learned potential quenched from the melt. r²SCAN-D3 in the DFT code relaxed the atoms without spin, in a cell whose volume the potential had set, and HSE06 was run on the result. A gap lies between a cell's highest filled and lowest empty levels at Γ. The gap without tail states leaves about four orbitals per hundred atoms out of each band. The formation energy is from the elements' crystals, with no correction. The quench is many orders of magnitude faster than any real melt's, and the glass has no hydrogen or pores, so a deposited film may be denser or lighter. This composition may crystallise or unmix when it is really melted. In tests r²SCAN-D3 lowered the potential's resting cells by 20 to 75 meV/atom, so the potential's structures are approximate.", "check_against_measurements": "None of these values has been checked against measurements.", "atoms_in_the_cell": {"As": 12, "S": 64, "Si": 5}, "shows_crystalline_order": false, "formation_energy_ev_per_atom": -0.098, "r2scan_gap_ev": 0.245, "r2scan_gap_without_tail_states_ev": 2.271, "hse06_gap_ev": 0.463, "hse06_gap_without_tail_states_ev": 2.97, "relaxation": {"converged": true, "steps": 46, "energy_change_ev": -3.783, "largest_force_left_ev_per_angstrom": 0.024}, "structure_from_the_learned_potential": {"cubic_cell_side_angstrom": 13.177, "positions_angstrom": {"As": [[9.279, 9.713, 2.382], [6.98, 4.42, 12.856], [7.405, 0.664, 9.463], [11.474, 2.472, 0.498], [7.558, 6.887, 6.748], [8.151, 0.434, 5.218], [3.436, 12.624, 9.399], [1.908, 10.52, 4.179], [12.261, 2.423, 5.198], [8.555, 5.456, 9.838], [6.458, 4.312, 3.058], [2.613, 7.22, 11.25]], "S": [[7.427, 9.225, 1.147], [5.948, 9.381, 2.578], [0.115, 5.448, 4.154], [6.776, 6.077, 11.397], [7.055, 0.672, 3.229], [4.223, 1.077, 10.837], [8.891, 12.784, 0.666], [5.306, 0.514, 6.701], [3.555, 7.581, 1.278], [10.838, 12.681, 13.17], [0.309, 1.688, 12.334], [12.124, 4.668, 0.373], [10.633, 8.843, 0.742], [0.391, 11.356, 10.501], [0.023, 0.868, 6.549], [4.775, 5.123, 5.848], [5.475, 6.245, 7.426], [12.936, 11.127, 4.658], [8.446, 2.671, 5.566], [12.403, 9.876, 0.705], [0.224, 8.461, 7.783], [1.742, 7.994, 6.416], [12.848, 4.056, 10.126], [1.776, 7.543, 2.362], [2.662, 9.807, 6.227], [8.259, 10.194, 5.723], [12.006, 11.771, 1.409], [10.091, 13.073, 4.078], [9.589, 2.823, 2.136], [4.219, 9.512, 1.474], [9.073, 10.132, 11.31], [10.159, 2.748, 11.814], [10.303, 6.276, 11.069], [4.474, 0.04, 12.574], [10.815, 8.262, 4.836], [8.38, 7.434, 8.762], [4.612, 3.472, 1.948], [5.913, 10.213, 10.966], [1.208, 13.054, 9.618], [1.791, 5.53, 2.919], [2.932, 9.246, 10.238], [6.328, 12.445, 7.964], [7.322, 5.695, 1.519], [2.468, 5.911, 9.391], [0.334, 7.32, 11.43], [6.693, 9.006, 6.319], [11.605, 11.59, 9.876], [7.657, 10.583, 9.893], [10.03, 4.293, 8.026], [2.599, 12.684, 0.048], [12.42, 6.659, 8.027], [6.864, 2.775, 8.781], [3.538, 0.926, 7.66], [9.285, 7.751, 3.58], [10.003, 9.368, 6.396], [5.398, 6.058, 4.128], [2.621, 12.665, 4.379], [4.718, 4.152, 0.029], [9.402, 0.768, 8.355], [0.659, 4.044, 5.541], [10.788, 9.728, 10.216], [1.7, 1.279, 0.557], [4.871, 9.043, 9.583], [13.098, 1.418, 3.349]], "Si": [[0.371, 6.028, 9.741], [11.331, 4.496, 11.586], [9.042, 0.821, 2.448], [8.719, 2.695, 7.693], [0.574, 13.098, 4.73]]}}, "structure_relaxed_by_dft": {"cubic_cell_side_angstrom": 13.177, "positions_angstrom": {"As": [[9.671, 9.265, 2.504], [6.339, 4.059, 12.856], [7.953, 0.656, 9.268], [11.499, 2.287, 0.192], [7.534, 6.841, 6.908], [7.976, 0.739, 5.054], [2.945, 12.247, 9.256], [1.826, 11.095, 4.342], [12.583, 3.424, 4.735], [8.286, 5.339, 10.062], [5.466, 3.688, 3.243], [2.681, 7.165, 11.333]], "S": [[8.138, 7.975, 1.398], [6.659, 7.837, 2.824], [0.534, 6.377, 3.832], [6.668, 5.988, 11.855], [6.943, 0.819, 2.966], [3.9, 0.146, 11.102], [8.83, 12.437, 0.785], [5.218, 13.172, 6.989], [4.023, 8.446, 1.001], [10.675, 12.609, 13.072], [0.842, 1.473, 12.585], [12.229, 4.434, 0.086], [11.58, 8.428, 1.635], [12.781, 12.184, 10.555], [0.198, 1.935, 6.256], [4.735, 4.716, 6.121], [5.407, 6.111, 7.438], [12.918, 11.935, 4.717], [8.187, 2.985, 5.323], [12.239, 9.776, 0.211], [0.393, 8.9, 7.958], [2.169, 8.67, 6.765], [12.857, 4.188, 9.722], [2.058, 8.242, 1.544], [2.672, 10.59, 6.434], [7.942, 10.048, 5.412], [12.108, 11.652, 1.037], [9.972, 0.245, 4.037], [9.579, 2.689, 1.473], [5.243, 9.266, 2.485], [9.379, 9.78, 11.498], [10.579, 2.404, 11.293], [10.135, 6.07, 11.228], [4.038, 12.04, 12.66], [11.02, 8.789, 5.518], [7.931, 7.368, 9.078], [3.936, 3.093, 1.62], [6.15, 9.249, 11.579], [0.833, 13.173, 9.255], [1.369, 6.328, 1.919], [3.052, 9.277, 10.479], [6.486, 12.277, 8.287], [7.016, 4.546, 1.916], [2.63, 5.965, 9.406], [0.402, 7.272, 11.411], [6.671, 8.986, 6.66], [11.139, 11.578, 9.353], [7.54, 10.697, 11.204], [9.718, 4.61, 7.854], [2.109, 11.729, 0.173], [12.726, 7.04, 7.925], [6.938, 2.562, 8.672], [3.681, 0.873, 8.077], [9.881, 7.769, 4.253], [9.683, 10.443, 6.259], [4.526, 5.566, 4.233], [2.682, 0.028, 4.323], [4.156, 4.463, 0.137], [9.612, 0.991, 7.734], [1.229, 4.784, 4.918], [10.54, 9.677, 9.79], [1.799, 0.533, 0.806], [4.962, 8.876, 9.881], [0.035, 1.984, 3.036]], "Si": [[0.526, 6.132, 9.617], [11.409, 4.38, 11.287], [8.938, 0.812, 2.27], [8.673, 2.914, 7.404], [0.657, 0.675, 4.596]]}}, "run_times": ["a learned potential's quench at 0.5 K/ps in LAMMPS, 4 melts to a run, 4 runs (400 atoms): 4,640 to 7,470 s each on 4 vCPUs (AMD EPYC, Intel Xeon).", "a learned potential's quench of 6 small cells in LAMMPS (81 atoms): 266 s on 4 vCPUs (AMD EPYC).", "r²SCAN-D3 relaxation, 6 runs (78 to 83 atoms): 183 to 413 s each on 16 vCPUs (Intel Xeon).", "r²SCAN-D3 single point, 6 runs (78 to 83 atoms): 9 to 19 s each on 16 vCPUs (Intel Xeon).", "HSE06 single point, 5 runs (78 to 83 atoms): 22 to 50 s each on 16 vCPUs (Intel Xeon).", "HSE06 single point (83 atoms): 190 s on 16 vCPUs (Intel Xeon)."]}